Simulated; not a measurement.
{"material": "amorphous Si₈₄Al₁₁Ti₅ oxide", "family": "silicate, aluminate and oxynitride glasses", "design": {"Al": 11, "Mg": 0, "Sr": 0, "La": 0, "Y": 0, "Sc": 0, "Ta": 0, "Ti": 5, "nitrogen": 0}, "nominal_atomic_percent": {"Si": 28.52, "Al": 3.73, "Ti": 1.7, "O": 66.04}, "method": "One small cell of this glass, which a learned potential quenched from the melt. r²SCAN in the DFT code relaxed the atoms without spin, in a cell whose volume the potential had set, and HSE06 was run on the result. A gap lies between a cell's highest filled and lowest empty levels at Γ, so tail and defect states count. The formation energy is from the elements' crystals and O₂ and N₂ molecules, with no correction. The quench is many orders of magnitude faster than any real melt's, and the glass has no hydrogen or pores, so a deposited film may be denser or lighter. This composition may crystallise or unmix when it is really melted.", "check_against_measurements": "None of these values has been checked against measurements.", "atoms_in_the_cell": {"Al": 2, "O": 53, "Si": 23, "Ti": 2}, "shows_crystalline_order": false, "formation_energy_ev_per_atom": -2.944, "r2scan_gap_ev": 3.804, "hse06_gap_ev": 5.178, "relaxation": {"converged": true, "steps": 8, "energy_change_ev": -0.127, "largest_force_left_ev_per_angstrom": 0.033}, "structure_from_the_learned_potential": {"cubic_cell_side_angstrom": 10.637, "positions_angstrom": {"Al": [[10.534, 7.708, 5.883], [2.776, 3.035, 5.082]], "O": [[1.17, 6.567, 5.572], [3.402, 7.196, 4.242], [4.626, 8.167, 2.11], [0.681, 9.494, 9.452], [4.489, 1.065, 7.36], [8.123, 5.778, 4.489], [9.685, 1.553, 6.834], [5.714, 2.162, 0.691], [0.103, 7.544, 0.567], [9.416, 5.068, 0.362], [6.874, 4.458, 0.941], [1.958, 7.508, 8.505], [5.689, 3.28, 8.14], [1.742, 3.882, 10.461], [6.522, 7.586, 0.131], [7.43, 3.232, 4.564], [7.368, 4.688, 6.766], [2.591, 1.929, 8.913], [4.49, 7.591, 9.003], [4.484, 0.313, 9.873], [3.311, 5.265, 8.976], [0.597, 5.934, 2.227], [6.288, 10.225, 1.092], [3.089, 1.806, 3.954], [5.627, 1.158, 3.801], [2.951, 4.704, 4.884], [0.687, 9.041, 6.739], [1.341, 2.599, 5.894], [3.949, 0.594, 1.783], [9.576, 10.015, 0.688], [8.669, 2.55, 0.851], [5.378, 3.615, 2.946], [8.482, 9.846, 7.161], [0.416, 3.377, 8.173], [2.058, 8.332, 2.317], [9.213, 7.29, 6.975], [6.273, 5.709, 8.949], [9.637, 7.984, 4.391], [3.608, 6.5, 6.693], [7.047, 1.431, 6.818], [2.753, 10.022, 8.092], [6.854, 8.089, 8.111], [3.699, 9.831, 3.929], [9.016, 8.277, 9.384], [9.681, 3.953, 5.828], [8.403, 0.927, 9.085], [2.588, 6.335, 0.586], [8.022, 3.833, 9.227], [0.326, 1.697, 10.202], [4.226, 4.349, 0.708], [8.694, 6.826, 2.168], [7.086, 8.132, 3.393], [5.049, 2.878, 5.603]], "Si": [[8.193, 4.44, 5.4], [3.548, 0.668, 8.604], [2.981, 4.914, 10.509], [8.221, 3.965, 0.191], [3.35, 6.72, 8.256], [10.615, 2.89, 6.662], [8.397, 7.218, 3.752], [8.424, 8.363, 7.844], [1.276, 2.738, 9.4], [3.465, 8.399, 3.205], [6.859, 4.408, 8.255], [1.534, 7.074, 1.502], [4.073, 0.691, 3.402], [5.604, 2.143, 7.007], [9.88, 6.209, 1.349], [6.051, 7.268, 9.245], [1.502, 9.025, 8.103], [2.707, 6.213, 5.348], [8.409, 0.784, 7.456], [5.932, 2.727, 4.186], [5.524, 3.644, 1.323], [5.129, 0.651, 0.674], [10.135, 8.887, 10.327]], "Ti": [[9.339, 1.103, 10.618], [6.337, 8.486, 1.711]]}}, "structure_relaxed_by_dft": {"cubic_cell_side_angstrom": 10.637, "positions_angstrom": {"Al": [[10.539, 7.73, 5.867], [2.554, 3.075, 4.939]], "O": [[1.186, 6.604, 5.534], [3.437, 7.217, 4.233], [4.619, 8.211, 2.092], [0.722, 9.453, 9.471], [4.45, 1.097, 7.322], [8.066, 5.824, 4.546], [9.648, 1.591, 6.914], [5.737, 2.186, 0.692], [0.103, 7.506, 0.599], [9.462, 5.007, 0.39], [6.897, 4.475, 0.958], [1.982, 7.485, 8.442], [5.679, 3.249, 8.199], [1.764, 3.864, 10.467], [6.512, 7.607, 0.113], [7.475, 3.245, 4.529], [7.315, 4.678, 6.785], [2.548, 1.91, 8.892], [4.506, 7.587, 8.951], [4.495, 0.365, 9.857], [3.325, 5.251, 8.968], [0.644, 5.902, 2.231], [6.285, 10.259, 1.087], [3.085, 1.837, 3.93], [5.631, 1.172, 3.784], [2.899, 4.712, 4.787], [0.678, 9.053, 6.756], [1.22, 2.593, 5.843], [3.947, 0.634, 1.775], [9.607, 9.994, 0.709], [8.65, 2.528, 0.873], [5.399, 3.62, 2.959], [8.519, 9.837, 7.214], [0.434, 3.427, 8.164], [2.062, 8.313, 2.321], [9.235, 7.284, 6.972], [6.247, 5.676, 9.009], [9.627, 7.985, 4.378], [3.624, 6.418, 6.665], [7.037, 1.4, 6.889], [2.781, 9.998, 8.09], [6.885, 8.038, 8.091], [3.674, 9.866, 3.918], [9.032, 8.26, 9.401], [9.644, 4.018, 5.875], [8.4, 0.9, 9.147], [2.603, 6.332, 0.572], [8.025, 3.825, 9.241], [0.29, 1.717, 10.168], [4.244, 4.352, 0.71], [8.709, 6.711, 2.205], [7.118, 8.164, 3.319], [5.162, 2.902, 5.622]], "Si": [[8.153, 4.466, 5.419], [3.541, 0.672, 8.584], [3.0, 4.907, 10.501], [8.229, 3.943, 0.207], [3.368, 6.695, 8.222], [10.548, 2.925, 6.686], [8.386, 7.224, 3.751], [8.453, 8.338, 7.855], [1.263, 2.751, 9.385], [3.467, 8.428, 3.208], [6.834, 4.388, 8.285], [1.549, 7.053, 1.504], [4.077, 0.721, 3.393], [5.608, 2.149, 7.018], [9.911, 6.146, 1.39], [6.06, 7.262, 9.229], [1.515, 9.006, 8.097], [2.713, 6.222, 5.315], [8.401, 0.772, 7.513], [5.968, 2.73, 4.196], [5.548, 3.656, 1.343], [5.126, 0.686, 0.668], [10.156, 8.872, 10.336]], "Ti": [[9.342, 1.083, 0.013], [6.319, 8.518, 1.677]]}}, "run_times": ["a learned potential's quench at 7 K/ps in LAMMPS, 4 melts to a run, 4 runs (398 to 400 atoms): 2,956 to 3,188 s each on 4 vCPUs (AMD EPYC).", "a learned potential's quench of 6 small cells in LAMMPS (82 atoms): 174 s on 4 vCPUs (AMD EPYC).", "r²SCAN relaxation, 6 runs (80 to 82 atoms): 18 to 42 s each on 16 vCPUs (AMD EPYC, Intel Xeon).", "r²SCAN single point, 6 runs (80 to 82 atoms): 6 to 23 s each on 16 vCPUs (AMD EPYC, Intel Xeon).", "HSE06 single point, 6 runs (80 to 82 atoms): 18 to 24 s each on 16 vCPUs (AMD EPYC, Intel Xeon)."]}